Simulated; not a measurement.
{"series": "Selective deposition: each precursor on a layer of SiMe₃(NMe₂) [(dimethylamino)trimethylsilane] on bare W(110)", "what_changes": "the precursor", "about": "These values are gathered from the members' own records, and the series may have further members that aren't given here. A pair of members is compared in the methods that have both. The methods disagree on it if two put it in opposite orders, each by more than any stated margin, and it's otherwise too close to tell if one is within that margin. Signs are counted likewise. A percentage is null where the mean size is within the margin. Agreement between methods doesn't show that they're right.", "quantities": [{"quantity": "the whole precursor's adsorption energy on the full layer, in eV", "methods_and_checks": ["Plane-wave PAW DFT on slabs in the DFT code. Learned potentials proposed the structures, r²SCAN+rVV10 converged them, and any other method is a single point on those. Energies have no zero-point terms. Each member has the fastest of its searched reactions, by transition-state theory at 250 °C and 10 Pa, so the sort can change along the series. A product can fall back until its by-product leaves, or until a further step uses it up, which is assumed to take a second. An H atom that splits off an arriving molecule on a metal is assumed not to return. The layer is one packing in a small periodic cell, on an ideal slab, and a missing molecule repeats in every cell. A real layer has a range of gaps, and boundaries and dirt, and can spread aside to make room. A co-reactant can also change it, as by hydrolysing a silane's remaining ligands. So these numbers don't say whether a real film grows. No barrier in a layer has been checked against a measurement. Forty cases on layers were searched again, from another seed and with twice the effort. In r²SCAN+rVV10, 76 bound states moved by 0.06 eV on average (5% of the binding), and three were lower by 0.2 to 0.9 eV. 126 reactions' tops moved by 0.15 eV (13% of their mean distance from the gas's level): 12 were lower by 0.2 to 1.3 eV, and 14 higher by 0.2 to 1.0. So the fastest rate at 250 °C moved over a hundredfold on 17 of 75 faces. Both searches share their potentials and their rules for sites, and can miss the same path. These are calculated steps on ideal slabs, and no forecast of whether or where a film grows, even where the methods agree. A rule that we built on such steps called 22 of 50 published cases of selective deposition rightly (44%), where always saying “no selectivity” gets 25."], "members": [{"member": "Al(iBu)₃ [triisobutylaluminium]", "r²SCAN+rVV10": -0.84, "rev-vdW-DF2": -0.73, "optB88-vdW": -1.05}, {"member": "AlCl₃ [aluminium trichloride]", "r²SCAN+rVV10": -1.4, "rev-vdW-DF2": -1.26, "optB88-vdW": -1.53}, {"member": "AlMe₂(OiPr) [isopropoxodimethylaluminium]", "r²SCAN+rVV10": -0.58, "rev-vdW-DF2": -0.48, "optB88-vdW": -0.68}, {"member": "Hf(NEtMe)₄ [tetrakis(ethylmethylamido)hafnium]", "r²SCAN+rVV10": -0.78, "rev-vdW-DF2": -0.68, "optB88-vdW": -1.04}, {"member": "Hf(NMe₂)₄ [tetrakis(dimethylamido)hafnium]", "r²SCAN+rVV10": -0.69, "rev-vdW-DF2": -0.57, "optB88-vdW": -0.89}, {"member": "Hf(NO₃)₄ [tetrakis(nitrato)hafnium]", "note": "It's held by a transfer of charge, with no bond, and so this depends on its coverage.", "r²SCAN+rVV10": -1.11, "rev-vdW-DF2": -1.06, "optB88-vdW": -1.38}, {"member": "Hf(OiPr)₄ [tetraisopropoxohafnium]", "r²SCAN+rVV10": -0.84, "rev-vdW-DF2": -0.73, "optB88-vdW": -1.09}, {"member": "Hf(OtBu)₄ [tetrakis(tert-butoxo)hafnium]", "r²SCAN+rVV10": -0.78, "rev-vdW-DF2": -0.64, "optB88-vdW": -1.08}, {"member": "HfCl₄ [hafnium tetrachloride]", "note": "It binds more strongly beyond a barrier to its entry.", "r²SCAN+rVV10": -0.39, "rev-vdW-DF2": -0.33, "optB88-vdW": -0.52}, {"member": "HfCp(NMe₂)₃ [(cyclopentadienyl)tris(dimethylamido)hafnium]", "r²SCAN+rVV10": -0.68, "rev-vdW-DF2": -0.61, "optB88-vdW": -0.91}, {"member": "HfCp(OMe)₃ [(cyclopentadienyl)trimethoxohafnium]", "r²SCAN+rVV10": -0.7, "rev-vdW-DF2": -0.59, "optB88-vdW": -0.91}, {"member": "HfCpCl₃ [trichloro(cyclopentadienyl)hafnium]", "r²SCAN+rVV10": -0.54, "rev-vdW-DF2": -0.48, "optB88-vdW": -0.69}, {"member": "HfCp₂Cl₂ [dichlorobis(cyclopentadienyl)hafnium]", "r²SCAN+rVV10": -0.56, "rev-vdW-DF2": -0.5, "optB88-vdW": -0.76}, {"member": "HfCp₂Me₂ [bis(cyclopentadienyl)dimethylhafnium]", "r²SCAN+rVV10": -0.65, "rev-vdW-DF2": -0.57, "optB88-vdW": -0.82}, {"member": "HfI₄ [hafnium tetraiodide]", "r²SCAN+rVV10": -0.46, "rev-vdW-DF2": -0.41, "optB88-vdW": -0.63}, {"member": "LaCp₃ [tris(cyclopentadienyl)lanthanum]", "note": "It binds more strongly beyond a barrier to its entry.", "r²SCAN+rVV10": -0.93, "rev-vdW-DF2": -0.81, "optB88-vdW": -1.07}, {"member": "Mo(C₆H₆)₂ [bis(benzene)molybdenum]", "note": "It binds more strongly beyond a barrier to its entry. ", "r²SCAN+rVV10": -0.53, "rev-vdW-DF2": -0.45, "optB88-vdW": -0.67}, {"member": "Mo(MeCp)(CO)₂(NO) [dicarbonyl(methylcyclopentadienyl)(nitrosyl)molybdenum]", "r²SCAN+rVV10": -0.58, "rev-vdW-DF2": -0.52, "optB88-vdW": -0.77}, {"member": "Mo(NMe₂)₄ [tetrakis(dimethylamido)molybdenum]", "r²SCAN+rVV10": -0.59, "rev-vdW-DF2": -0.53, "optB88-vdW": -0.81}, {"member": "Mo(NtBu)₂(NMe₂)₂ [bis(tert-butylimido)bis(dimethylamido)molybdenum]", "r²SCAN+rVV10": -0.7, "rev-vdW-DF2": -0.6, "optB88-vdW": -0.96}, {"member": "Mo(PhEt)₂ [bis(ethylbenzene)molybdenum]", "r²SCAN+rVV10": -0.77, "rev-vdW-DF2": -0.68, "optB88-vdW": -1.0}, {"member": "Mo(cht)(CO)₃ [tricarbonyl(cycloheptatriene)molybdenum]", "r²SCAN+rVV10": -0.64, "rev-vdW-DF2": -0.54, "optB88-vdW": -0.8}, {"member": "MoCl₅ [molybdenum pentachloride]", "r²SCAN+rVV10": -5.83, "rev-vdW-DF2": -5.29, "optB88-vdW": -5.38}, {"member": "MoCp₂H₂ [bis(cyclopentadienyl)dihydridomolybdenum]", "r²SCAN+rVV10": -0.62, "rev-vdW-DF2": -0.56, "optB88-vdW": -0.79}, {"member": "MoF₆ [molybdenum hexafluoride]", "r²SCAN+rVV10": -2.62, "rev-vdW-DF2": -1.82, "optB88-vdW": -2.12}, {"member": "MoOCl₄ [tetrachlorooxomolybdenum]", "r²SCAN+rVV10": -4.74, "rev-vdW-DF2": -4.04, "optB88-vdW": -4.18}, {"member": "MoOF₄ [tetrafluorooxomolybdenum]", "r²SCAN+rVV10": -2.01, "rev-vdW-DF2": -1.43, "optB88-vdW": -1.66}, {"member": "MoO₂(acac)₂ [bis(acetylacetonato)dioxomolybdenum]", "r²SCAN+rVV10": -2.66, "rev-vdW-DF2": -2.08, "optB88-vdW": -2.48}, {"member": "MoO₂Br₂ [dibromodioxomolybdenum]", "r²SCAN+rVV10": -4.67, "rev-vdW-DF2": -3.97, "optB88-vdW": -3.98}, {"member": "MoO₂Cl₂ [dichlorodioxomolybdenum]", "r²SCAN+rVV10": -1.94, "rev-vdW-DF2": -1.47, "optB88-vdW": -1.69}, {"member": "Ru(EtCp)₂ [bis(ethylcyclopentadienyl)ruthenium]", "r²SCAN+rVV10": -0.65, "rev-vdW-DF2": -0.58, "optB88-vdW": -0.87}, {"member": "Ru(tmm)(CO)₃ [tricarbonyl(trimethylenemethane)ruthenium]", "note": "It binds more strongly beyond a barrier to its entry.", "r²SCAN+rVV10": -0.39, "rev-vdW-DF2": -0.29, "optB88-vdW": -0.52}, {"member": "Si(OH)(OtBu)₃ [tris(tert-butoxy)(hydroxy)silane]", "r²SCAN+rVV10": -0.85, "rev-vdW-DF2": -0.78, "optB88-vdW": -1.13}, {"member": "SiH(NMe₂)₃ [tris(dimethylamino)silane]", "r²SCAN+rVV10": -0.62, "rev-vdW-DF2": -0.58, "optB88-vdW": -0.86}, {"member": "SiH₂(NEt₂)₂ [bis(diethylamino)silane]", "note": "It binds more strongly beyond a barrier to its entry.", "r²SCAN+rVV10": -0.64, "rev-vdW-DF2": -0.57, "optB88-vdW": -0.84}, {"member": "SiH₂I₂ [diiodosilane]", "r²SCAN+rVV10": -0.43, "rev-vdW-DF2": -0.39, "optB88-vdW": -0.56}, {"member": "SiH₃(NSi₂H₆) [trisilylamine]", "r²SCAN+rVV10": -2.94, "rev-vdW-DF2": -2.44, "optB88-vdW": -2.39}, {"member": "SiH₃(NiPr₂) [(diisopropylamino)silane]", "r²SCAN+rVV10": -1.32, "rev-vdW-DF2": -0.93, "optB88-vdW": -1.03}, {"member": "Ta(NMe₂)₅ [pentakis(dimethylamido)tantalum]", "r²SCAN+rVV10": -0.63, "rev-vdW-DF2": -0.54, "optB88-vdW": -0.85}, {"member": "W(CO)₆ [hexacarbonyltungsten]", "r²SCAN+rVV10": -0.48, "rev-vdW-DF2": -0.38, "optB88-vdW": -0.62}, {"member": "WF₆ [tungsten hexafluoride]", "note": "It binds more strongly beyond a barrier to its entry. It's held by a transfer of charge, with no bond, and so this depends on its coverage.", "r²SCAN+rVV10": -1.17, "rev-vdW-DF2": -0.98, "optB88-vdW": -1.19}, {"member": "WOCl₄ [tetrachlorooxotungsten]", "r²SCAN+rVV10": -2.35, "rev-vdW-DF2": -1.81, "optB88-vdW": -1.94}, {"member": "Y(MeCp)₃ [tris(methylcyclopentadienyl)yttrium]", "r²SCAN+rVV10": -0.77, "rev-vdW-DF2": -0.67, "optB88-vdW": -0.99}, {"member": "Zr(NMe₂)₄ [tetrakis(dimethylamido)zirconium]", "r²SCAN+rVV10": -0.7, "rev-vdW-DF2": -0.58, "optB88-vdW": -0.9}, {"member": "ZrCl₄ [zirconium tetrachloride]", "r²SCAN+rVV10": -1.77, "rev-vdW-DF2": -1.46, "optB88-vdW": -1.54}, {"member": "ZrCp(NMe₂)₃ [(cyclopentadienyl)tris(dimethylamido)zirconium]", "r²SCAN+rVV10": -0.77, "rev-vdW-DF2": -0.67, "optB88-vdW": -0.99}]}, {"quantity": "the energy of the fastest reaction's top on the full layer, from the reactants, in eV", "methods_and_checks": ["Plane-wave PAW DFT on slabs in the DFT code. Learned potentials proposed the structures, r²SCAN+rVV10 converged them, and any other method is a single point on those. Energies have no zero-point terms. Each member has the fastest of its searched reactions, by transition-state theory at 250 °C and 10 Pa, so the sort can change along the series. A product can fall back until its by-product leaves, or until a further step uses it up, which is assumed to take a second. An H atom that splits off an arriving molecule on a metal is assumed not to return. The layer is one packing in a small periodic cell, on an ideal slab, and a missing molecule repeats in every cell. A real layer has a range of gaps, and boundaries and dirt, and can spread aside to make room. A co-reactant can also change it, as by hydrolysing a silane's remaining ligands. So these numbers don't say whether a real film grows. No barrier in a layer has been checked against a measurement. Forty cases on layers were searched again, from another seed and with twice the effort. In r²SCAN+rVV10, 76 bound states moved by 0.06 eV on average (5% of the binding), and three were lower by 0.2 to 0.9 eV. 126 reactions' tops moved by 0.15 eV (13% of their mean distance from the gas's level): 12 were lower by 0.2 to 1.3 eV, and 14 higher by 0.2 to 1.0. So the fastest rate at 250 °C moved over a hundredfold on 17 of 75 faces. Both searches share their potentials and their rules for sites, and can miss the same path. These are calculated steps on ideal slabs, and no forecast of whether or where a film grows, even where the methods agree. A rule that we built on such steps called 22 of 50 published cases of selective deposition rightly (44%), where always saying “no selectivity” gets 25."], "members": [{"member": "Al(iBu)₃ [triisobutylaluminium]", "note": "Al(iBu)₃ → C₁₂H₂₆Al* + H*, by C–H scission. Somewhere on its path inhibitors have moved across the face, with no barrier calculated for that.", "r²SCAN+rVV10": 0.76, "rev-vdW-DF2": 0.88, "optB88-vdW": 0.57}, {"member": "AlCl₃ [aluminium trichloride]", "note": "AlCl₃ → AlCl₂* + Cl*, where the product has changes beyond this equation (1 more Cl parted from the Al). Its top is a constrained structure, and no saddle. Somewhere on its path inhibitors have moved across the face, with no barrier calculated for that. Somewhere on its path other bonds changed too, or an inhibitor was pushed up.", "r²SCAN+rVV10": -0.68, "rev-vdW-DF2": -0.65, "optB88-vdW": -0.94}, {"member": "AlMe₂(OiPr) [isopropoxodimethylaluminium]", "note": "AlMe₂(OiPr) → AlMe(OiPr)* + Me*. Its top is a constrained structure, and no saddle.", "r²SCAN+rVV10": -0.03, "rev-vdW-DF2": 0.21, "optB88-vdW": -0.01}, {"member": "Hf(NEtMe)₄ [tetrakis(ethylmethylamido)hafnium]", "note": "Hf(NEtMe)₄ → C₁₂H₃₁HfN₄* + H*, by C–H scission. Somewhere on its path inhibitors have moved across the face, with no barrier calculated for that.", "r²SCAN+rVV10": 0.59, "rev-vdW-DF2": 0.77, "optB88-vdW": 0.39}, {"member": "Hf(NMe₂)₄ [tetrakis(dimethylamido)hafnium]", "note": "Hf(NMe₂)₄ → C₈H₂₃HfN₄* + H*, by C–H scission. Somewhere on its path inhibitors have moved across the face, with no barrier calculated for that.", "r²SCAN+rVV10": 0.17, "rev-vdW-DF2": 0.42, "optB88-vdW": 0.12}, {"member": "Hf(NO₃)₄ [tetrakis(nitrato)hafnium]", "note": "Hf(NO₃)₄ → HfN₄O₁₂*, with its ring open, where the product has changes beyond this equation (1 more N–O bond parted). It's taken to have no barrier, which DFT didn't test. Somewhere on its path inhibitors have moved across the face, with no barrier calculated for that. Somewhere on its path other bonds changed too, or an inhibitor was pushed up."}, {"member": "Hf(OiPr)₄ [tetraisopropoxohafnium]", "note": "Hf(OiPr)₄ → C₁₂H₂₇HfO₄* + H*, by C–H scission. Somewhere on its path inhibitors have moved across the face, with no barrier calculated for that.", "r²SCAN+rVV10": 0.46, "rev-vdW-DF2": 0.66, "optB88-vdW": 0.35}, {"member": "Hf(OtBu)₄ [tetrakis(tert-butoxo)hafnium]", "note": "Hf(OtBu)₄ → C₁₆H₃₅HfO₄* + H*, by C–H scission.", "r²SCAN+rVV10": 0.98, "rev-vdW-DF2": 1.27, "optB88-vdW": 0.92}, {"member": "HfCl₄ [hafnium tetrachloride]", "note": "HfCl₄ → HfCl₄*, between the inhibitors. Its top is a constrained structure, and no saddle. Somewhere on its path inhibitors have moved across the face, with no barrier calculated for that.", "r²SCAN+rVV10": -0.16, "rev-vdW-DF2": 0.13, "optB88-vdW": -0.03}, {"member": "HfCp(NMe₂)₃ [(cyclopentadienyl)tris(dimethylamido)hafnium]", "note": "HfCp(NMe₂)₃ → C₁₁H₂₂HfN₃* + H*, by C–H scission. Somewhere on its path inhibitors have moved across the face, with no barrier calculated for that.", "rev-vdW-DF2": 0.74, "optB88-vdW": 0.47}, {"member": "HfCp(OMe)₃ [(cyclopentadienyl)trimethoxohafnium]", "note": "HfCp(OMe)₃ → C₈H₁₃HfO₃* + H*, by C–H scission. Somewhere on its path inhibitors have moved across the face, with no barrier calculated for that.", "r²SCAN+rVV10": 0.37, "rev-vdW-DF2": 0.54, "optB88-vdW": 0.23}, {"member": "HfCpCl₃ [trichloro(cyclopentadienyl)hafnium]", "note": "HfCpCl₃ → C₅H₄Cl₃Hf* + H*, by C–H scission. Somewhere on its path inhibitors have moved across the face, with no barrier calculated for that.", "r²SCAN+rVV10": 0.72, "rev-vdW-DF2": 0.95, "optB88-vdW": 0.85}, {"member": "HfCp₂Cl₂ [dichlorobis(cyclopentadienyl)hafnium]", "note": "HfCp₂Cl₂ → C₁₀H₉Cl₂Hf* + H*, by C–H scission. Its top is a constrained structure, and no saddle. Somewhere on its path inhibitors have moved across the face, with no barrier calculated for that.", "r²SCAN+rVV10": -0.01, "rev-vdW-DF2": 0.15, "optB88-vdW": -0.19}, {"member": "HfCp₂Me₂ [bis(cyclopentadienyl)dimethylhafnium]", "note": "HfCp₂Me₂ → Hf(C₅H₅)₂Me* + Me*. Its product has a HfC₁₁H₁₃ with no bond to the face or the layer. Whether that would stay wasn't calculated. Somewhere on its path inhibitors have moved across the face, with no barrier calculated for that.", "r²SCAN+rVV10": 1.35, "rev-vdW-DF2": 1.39, "optB88-vdW": 1.09}, {"member": "HfI₄ [hafnium tetraiodide]", "note": "HfI₄ → its products* (Hf–I parted), between the inhibitors. Its top is a constrained structure, and no saddle. Somewhere on its path inhibitors have moved across the face, with no barrier calculated for that. Somewhere on its path other bonds changed too, or an inhibitor was pushed up.", "r²SCAN+rVV10": -0.34, "rev-vdW-DF2": -0.24, "optB88-vdW": -0.49}, {"member": "Mo(C₆H₆)₂ [bis(benzene)molybdenum]", "note": "Mo(C₆H₆)₂ → C₁₂H₁₁Mo* + H*, by C–H scission. Its top is a constrained structure, and no saddle. Somewhere on its path inhibitors have moved across the face, with no barrier calculated for that.", "r²SCAN+rVV10": 0.41, "rev-vdW-DF2": 0.51, "optB88-vdW": 0.14}, {"member": "Mo(MeCp)(CO)₂(NO) [dicarbonyl(methylcyclopentadienyl)(nitrosyl)molybdenum]", "note": "Mo(MeCp)(CO)₂(NO) → O* + C₈H₇MoNO₂*. Its top is a constrained structure, and no saddle. Somewhere on its path inhibitors have moved across the face, with no barrier calculated for that.", "r²SCAN+rVV10": -0.14, "rev-vdW-DF2": 0.15, "optB88-vdW": -0.07}, {"member": "Mo(NMe₂)₄ [tetrakis(dimethylamido)molybdenum]", "note": "Mo(NMe₂)₄ → C₈H₂₃MoN₄* + H*, by C–H scission. Its product has a MoC₈H₂₃N₄ with no bond to the face or the layer. Whether that would stay wasn't calculated.", "r²SCAN+rVV10": 0.81, "rev-vdW-DF2": 1.03, "optB88-vdW": 0.81}, {"member": "Mo(NtBu)₂(NMe₂)₂ [bis(tert-butylimido)bis(dimethylamido)molybdenum]", "note": "[C₅H₁₄NSi]* + Mo(NtBu)₂(NMe₂)₂ → NMe₂* + [C₅H₁₄NSi]Mo(NtBu)₂(NMe₂)*, where the inhibitor's group is in square brackets. ", "rev-vdW-DF2": 1.74, "optB88-vdW": 1.31}, {"member": "Mo(cht)(CO)₃ [tricarbonyl(cycloheptatriene)molybdenum]", "note": "Mo(cht)(CO)₃ → C₁₀H₇MoO₃* + H*, by C–H scission. Somewhere on its path inhibitors have moved across the face, with no barrier calculated for that.", "r²SCAN+rVV10": 0.79, "rev-vdW-DF2": 1.06, "optB88-vdW": 0.94}, {"member": "MoCl₅ [molybdenum pentachloride]", "note": "MoCl₅ → MoCl₄* + Cl*. Its top is a constrained structure, and no saddle. Somewhere on its path inhibitors have moved across the face, with no barrier calculated for that.", "r²SCAN+rVV10": -5.63, "rev-vdW-DF2": -5.11, "optB88-vdW": -5.12}, {"member": "MoCp₂H₂ [bis(cyclopentadienyl)dihydridomolybdenum]", "note": "MoCp₂H₂ → MoH(C₅H₅)₂* + H*. Its top is a constrained structure, and no saddle. Somewhere on its path inhibitors have moved across the face, with no barrier calculated for that.", "r²SCAN+rVV10": 0.39, "rev-vdW-DF2": 0.51, "optB88-vdW": 0.22}, {"member": "MoF₆ [molybdenum hexafluoride]", "note": "MoF₆ → MoF₅* + F*. Somewhere on its path inhibitors have moved across the face, with no barrier calculated for that.", "r²SCAN+rVV10": -3.72, "rev-vdW-DF2": -2.91, "optB88-vdW": -3.19}, {"member": "MoOCl₄ [tetrachlorooxomolybdenum]", "note": "MoOCl₄ → MoOCl₃* + Cl*, where the product has changes beyond this equation (1 more Cl parted from the Mo). Somewhere on its path inhibitors have moved across the face, with no barrier calculated for that. Somewhere on its path other bonds changed too, or an inhibitor was pushed up.", "r²SCAN+rVV10": -4.18, "rev-vdW-DF2": -3.56, "optB88-vdW": -3.66}, {"member": "MoOF₄ [tetrafluorooxomolybdenum]", "note": "No further reaction was searched, since in the learned potential the precursor reacts freely with the face itself. The products of scission of its Mo–O bond didn't keep their bonds as DFT relaxed them."}, {"member": "MoO₂(acac)₂ [bis(acetylacetonato)dioxomolybdenum]", "note": "MoO₂(acac)₂ → MoO(acac)₂* + O*. Somewhere on its path inhibitors have moved across the face, with no barrier calculated for that.", "r²SCAN+rVV10": -2.07, "rev-vdW-DF2": -1.32, "optB88-vdW": -1.62}, {"member": "MoO₂Br₂ [dibromodioxomolybdenum]", "note": "MoO₂Br₂ → MoO₂Br* + Br*.", "r²SCAN+rVV10": -4.3, "rev-vdW-DF2": -3.59, "optB88-vdW": -3.6}, {"member": "MoO₂Cl₂ [dichlorodioxomolybdenum]", "note": "MoO₂Cl₂ → MoO₂Cl* + Cl*.", "r²SCAN+rVV10": -4.3, "rev-vdW-DF2": -3.65, "optB88-vdW": -3.69}, {"member": "Ru(EtCp)₂ [bis(ethylcyclopentadienyl)ruthenium]", "note": "Ru(EtCp)₂ → C₁₄H₁₇Ru* + H*, by C–H scission. Somewhere on its path inhibitors have moved across the face, with no barrier calculated for that.", "r²SCAN+rVV10": 0.89, "rev-vdW-DF2": 1.06, "optB88-vdW": 0.86}, {"member": "Ru(tmm)(CO)₃ [tricarbonyl(trimethylenemethane)ruthenium]", "note": "Ru(tmm)(CO)₃ → C₇H₅O₃Ru* + H*, by C–H scission.", "r²SCAN+rVV10": 0.5, "rev-vdW-DF2": 0.79, "optB88-vdW": 0.74}, {"member": "Si(OH)(OtBu)₃ [tris(tert-butoxy)(hydroxy)silane]", "note": "Si(OH)(OtBu)₃ → Si(OtBu)₃* + OH*, where the product has changes beyond this equation (1 O–H bond parted and 1 Si–H bond formed). Its product has no bond to the surface, and may desorb. The single point of the reaction's top lies 0.15 eV below the run that made its structure, so the two are probably in different electronic states. Somewhere on its path other bonds changed too, or an inhibitor was pushed up.", "r²SCAN+rVV10": 2.48, "rev-vdW-DF2": 2.5, "optB88-vdW": 2.08}, {"member": "SiH(NMe₂)₃ [tris(dimethylamino)silane]", "note": "SiH(NMe₂)₃ → Si(NMe₂)₃* + H*, where the product has changes beyond this equation (1 of the inhibitors' Si–C bonds parted and 1 Si–C bond formed with an inhibitor's C). Its top is a constrained structure, and no saddle. Its product has no bond to the surface, and may desorb. Somewhere on its path other bonds changed too, or an inhibitor was pushed up.", "r²SCAN+rVV10": 0.99, "rev-vdW-DF2": 1.21, "optB88-vdW": 0.99}, {"member": "SiH₂I₂ [diiodosilane]", "note": "[C₅H₁₄NSi]* + SiH₂I₂ → I* + [C₅H₁₄NSi]SiH₂I*, where the inhibitor's group is in square brackets. Its product has no bond to the surface, and may desorb. Somewhere on its path other bonds changed too, or an inhibitor was pushed up.", "r²SCAN+rVV10": 0.19, "rev-vdW-DF2": 0.21, "optB88-vdW": 0.12}, {"member": "SiH₃(NSi₂H₆) [trisilylamine]", "note": "SiH₃(NSi₂H₆) → SiH₂(NSi₂H₆)* + H*. Somewhere on its path inhibitors have moved across the face, with no barrier calculated for that.", "r²SCAN+rVV10": -2.92, "rev-vdW-DF2": -2.43, "optB88-vdW": -2.38}, {"member": "SiH₃(NiPr₂) [(diisopropylamino)silane]", "note": "SiH₃(NiPr₂) → SiH₂(NiPr₂)* + H*, where the product has changes beyond this equation (1 more H parted from the Si). Somewhere on its path inhibitors have moved across the face, with no barrier calculated for that. Somewhere on its path other bonds changed too, or an inhibitor was pushed up.", "r²SCAN+rVV10": -1.9, "rev-vdW-DF2": -1.45, "optB88-vdW": -1.49}, {"member": "Ta(NMe₂)₅ [pentakis(dimethylamido)tantalum]", "note": "Ta(NMe₂)₅ → Ta(NMe₂)₄* + NMe₂*. Its product has a TaC₈H₂₄N₄ with no bond to the face or the layer. Whether that would stay wasn't calculated. Somewhere on its path inhibitors have moved across the face, with no barrier calculated for that.", "r²SCAN+rVV10": 2.14, "rev-vdW-DF2": 2.4, "optB88-vdW": 1.98}, {"member": "W(CO)₆ [hexacarbonyltungsten]", "note": "W(CO)₆ → W(CO)₅* + CO*. Its top is a constrained structure, and no saddle. Somewhere on its path inhibitors have moved across the face, with no barrier calculated for that.", "r²SCAN+rVV10": -0.24, "rev-vdW-DF2": 0.32, "optB88-vdW": 0.24}, {"member": "WF₆ [tungsten hexafluoride]", "note": "WF₆ → WF₅* + F*, where the product has changes beyond this equation (1 more F parted from the W). Its top is a constrained structure, and no saddle. Somewhere on its path inhibitors have moved across the face, with no barrier calculated for that. Somewhere on its path other bonds changed too, or an inhibitor was pushed up.", "r²SCAN+rVV10": -0.97, "rev-vdW-DF2": -0.51, "optB88-vdW": -0.79}, {"member": "Y(MeCp)₃ [tris(methylcyclopentadienyl)yttrium]", "note": "Y(MeCp)₃ → C₁₈H₂₀Y* + H*, by C–H scission. Somewhere on its path inhibitors have moved across the face, with no barrier calculated for that.", "r²SCAN+rVV10": 0.49, "rev-vdW-DF2": 0.7, "optB88-vdW": 0.41}, {"member": "Zr(NMe₂)₄ [tetrakis(dimethylamido)zirconium]", "note": "Zr(NMe₂)₄ → C₈H₂₃N₄Zr* + H*, by C–H scission. Its product has a ZrC₈H₂₃N₄ with no bond to the face or the layer. Whether that would stay wasn't calculated. Somewhere on its path inhibitors have moved across the face, with no barrier calculated for that.", "r²SCAN+rVV10": 0.13, "rev-vdW-DF2": 0.38, "optB88-vdW": 0.08}, {"member": "ZrCl₄ [zirconium tetrachloride]", "note": "ZrCl₄ → ZrCl₃* + Cl*. Somewhere on its path inhibitors have moved across the face, with no barrier calculated for that.", "r²SCAN+rVV10": -1.53, "rev-vdW-DF2": -1.23, "optB88-vdW": -1.32}, {"member": "ZrCp(NMe₂)₃ [(cyclopentadienyl)tris(dimethylamido)zirconium]", "note": "ZrCp(NMe₂)₃ → C₁₁H₂₂N₃Zr* + H*, by C–H scission. Its product has a ZrC₁₁H₂₂N₃ with no bond to the face or the layer. Whether that would stay wasn't calculated.", "r²SCAN+rVV10": 0.72, "rev-vdW-DF2": 0.96, "optB88-vdW": 0.71}]}, {"quantity": "the whole precursor's adsorption energy on the layer with one molecule missing, in eV", "methods_and_checks": ["Plane-wave PAW DFT on slabs in the DFT code. Learned potentials proposed the structures, r²SCAN+rVV10 converged them, and any other method is a single point on those. Energies have no zero-point terms. Each member has the fastest of its searched reactions, by transition-state theory at 250 °C and 10 Pa, so the sort can change along the series. A product can fall back until its by-product leaves, or until a further step uses it up, which is assumed to take a second. An H atom that splits off an arriving molecule on a metal is assumed not to return. The layer is one packing in a small periodic cell, on an ideal slab, and a missing molecule repeats in every cell. A real layer has a range of gaps, and boundaries and dirt, and can spread aside to make room. A co-reactant can also change it, as by hydrolysing a silane's remaining ligands. So these numbers don't say whether a real film grows. No barrier in a layer has been checked against a measurement. Forty cases on layers were searched again, from another seed and with twice the effort. In r²SCAN+rVV10, 76 bound states moved by 0.06 eV on average (5% of the binding), and three were lower by 0.2 to 0.9 eV. 126 reactions' tops moved by 0.15 eV (13% of their mean distance from the gas's level): 12 were lower by 0.2 to 1.3 eV, and 14 higher by 0.2 to 1.0. So the fastest rate at 250 °C moved over a hundredfold on 17 of 75 faces. Both searches share their potentials and their rules for sites, and can miss the same path. These are calculated steps on ideal slabs, and no forecast of whether or where a film grows, even where the methods agree. A rule that we built on such steps called 22 of 50 published cases of selective deposition rightly (44%), where always saying “no selectivity” gets 25."], "members": [{"member": "Al(iBu)₃ [triisobutylaluminium]", "r²SCAN+rVV10": -2.02, "rev-vdW-DF2": -1.67, "optB88-vdW": -1.88}, {"member": "AlCl₃ [aluminium trichloride]", "r²SCAN+rVV10": -3.12, "rev-vdW-DF2": -2.86, "optB88-vdW": -2.9}, {"member": "AlMe₂(OiPr) [isopropoxodimethylaluminium]", "r²SCAN+rVV10": -2.87, "rev-vdW-DF2": -2.54, "optB88-vdW": -2.66}, {"member": "Hf(NEtMe)₄ [tetrakis(ethylmethylamido)hafnium]", "r²SCAN+rVV10": -2.15, "rev-vdW-DF2": -1.65, "optB88-vdW": -1.88}, {"member": "Hf(NMe₂)₄ [tetrakis(dimethylamido)hafnium]", "r²SCAN+rVV10": -2.35, "rev-vdW-DF2": -1.78, "optB88-vdW": -1.86}, {"member": "Hf(NO₃)₄ [tetrakis(nitrato)hafnium]", "note": "No sound bound state of the whole precursor was found, but a pose reacted as DFT relaxed it."}, {"member": "Hf(OiPr)₄ [tetraisopropoxohafnium]", "r²SCAN+rVV10": -1.22, "rev-vdW-DF2": -1.06, "optB88-vdW": -1.48}, {"member": "Hf(OtBu)₄ [tetrakis(tert-butoxo)hafnium]", "r²SCAN+rVV10": -1.33, "rev-vdW-DF2": -1.14, "optB88-vdW": -1.63}, {"member": "HfCl₄ [hafnium tetrachloride]", "r²SCAN+rVV10": -3.66, "rev-vdW-DF2": -3.3, "optB88-vdW": -3.37}, {"member": "HfCp(NMe₂)₃ [(cyclopentadienyl)tris(dimethylamido)hafnium]", "r²SCAN+rVV10": -2.19, "rev-vdW-DF2": -1.85, "optB88-vdW": -1.89}, {"member": "HfCp(OMe)₃ [(cyclopentadienyl)trimethoxohafnium]", "r²SCAN+rVV10": -3.25, "rev-vdW-DF2": -2.71, "optB88-vdW": -2.9}, {"member": "HfCpCl₃ [trichloro(cyclopentadienyl)hafnium]", "r²SCAN+rVV10": -3.17, "rev-vdW-DF2": -2.8, "optB88-vdW": -2.79}, {"member": "HfCp₂Cl₂ [dichlorobis(cyclopentadienyl)hafnium]", "r²SCAN+rVV10": -1.88, "rev-vdW-DF2": -1.59, "optB88-vdW": -1.7}, {"member": "HfCp₂Me₂ [bis(cyclopentadienyl)dimethylhafnium]", "r²SCAN+rVV10": -1.9, "rev-vdW-DF2": -1.6, "optB88-vdW": -1.55}, {"member": "HfI₄ [hafnium tetraiodide]", "r²SCAN+rVV10": -4.85, "rev-vdW-DF2": -4.31, "optB88-vdW": -4.14}, {"member": "LaCp₃ [tris(cyclopentadienyl)lanthanum]", "r²SCAN+rVV10": -2.57, "rev-vdW-DF2": -2.26, "optB88-vdW": -2.23}, {"member": "Mo(C₆H₆)₂ [bis(benzene)molybdenum]", "r²SCAN+rVV10": -3.51, "rev-vdW-DF2": -2.99, "optB88-vdW": -2.75}, {"member": "Mo(MeCp)(CO)₂(NO) [dicarbonyl(methylcyclopentadienyl)(nitrosyl)molybdenum]", "r²SCAN+rVV10": -6.23, "rev-vdW-DF2": -5.53, "optB88-vdW": -5.54}, {"member": "Mo(NMe₂)₄ [tetrakis(dimethylamido)molybdenum]", "r²SCAN+rVV10": -3.04, "rev-vdW-DF2": -2.59, "optB88-vdW": -2.7}, {"member": "Mo(NtBu)₂(NMe₂)₂ [bis(tert-butylimido)bis(dimethylamido)molybdenum]", "r²SCAN+rVV10": -3.34, "rev-vdW-DF2": -2.78, "optB88-vdW": -3.05}, {"member": "Mo(PhEt)₂ [bis(ethylbenzene)molybdenum]", "r²SCAN+rVV10": -2.43, "rev-vdW-DF2": -1.96, "optB88-vdW": -1.95}, {"member": "Mo(cht)(CO)₃ [tricarbonyl(cycloheptatriene)molybdenum]", "r²SCAN+rVV10": -5.9, "rev-vdW-DF2": -5.24, "optB88-vdW": -5.09}, {"member": "MoCl₅ [molybdenum pentachloride]", "r²SCAN+rVV10": -7.4, "rev-vdW-DF2": -6.79, "optB88-vdW": -6.77}, {"member": "MoCp₂H₂ [bis(cyclopentadienyl)dihydridomolybdenum]", "r²SCAN+rVV10": -4.41, "rev-vdW-DF2": -3.87, "optB88-vdW": -3.75}, {"member": "MoF₆ [molybdenum hexafluoride]", "r²SCAN+rVV10": -4.11, "rev-vdW-DF2": -3.2, "optB88-vdW": -3.54}, {"member": "MoOCl₄ [tetrachlorooxomolybdenum]", "r²SCAN+rVV10": -6.12, "rev-vdW-DF2": -5.37, "optB88-vdW": -5.39}, {"member": "MoOF₄ [tetrafluorooxomolybdenum]", "r²SCAN+rVV10": -4.7, "rev-vdW-DF2": -4.09, "optB88-vdW": -4.22}, {"member": "MoO₂(acac)₂ [bis(acetylacetonato)dioxomolybdenum]", "r²SCAN+rVV10": -5.6, "rev-vdW-DF2": -4.56, "optB88-vdW": -4.69}, {"member": "MoO₂Br₂ [dibromodioxomolybdenum]", "r²SCAN+rVV10": -5.08, "rev-vdW-DF2": -4.63, "optB88-vdW": -4.72}, {"member": "MoO₂Cl₂ [dichlorodioxomolybdenum]", "r²SCAN+rVV10": -5.13, "rev-vdW-DF2": -4.6, "optB88-vdW": -4.66}, {"member": "Ru(EtCp)₂ [bis(ethylcyclopentadienyl)ruthenium]", "r²SCAN+rVV10": -1.39, "rev-vdW-DF2": -1.16, "optB88-vdW": -1.3}, {"member": "Ru(tmm)(CO)₃ [tricarbonyl(trimethylenemethane)ruthenium]", "r²SCAN+rVV10": -5.18, "rev-vdW-DF2": -4.67, "optB88-vdW": -4.59}, {"member": "Si(OH)(OtBu)₃ [tris(tert-butoxy)(hydroxy)silane]", "r²SCAN+rVV10": -1.42, "rev-vdW-DF2": -1.26, "optB88-vdW": -1.67}, {"member": "SiH(NMe₂)₃ [tris(dimethylamino)silane]", "r²SCAN+rVV10": -1.41, "rev-vdW-DF2": -1.18, "optB88-vdW": -1.41}, {"member": "SiH₂(NEt₂)₂ [bis(diethylamino)silane]", "r²SCAN+rVV10": -3.65, "rev-vdW-DF2": -3.18, "optB88-vdW": -3.23}, {"member": "SiH₂I₂ [diiodosilane]", "r²SCAN+rVV10": -3.59, "rev-vdW-DF2": -3.22, "optB88-vdW": -3.12}, {"member": "SiH₃(NSi₂H₆) [trisilylamine]", "r²SCAN+rVV10": -6.86, "rev-vdW-DF2": -6.01, "optB88-vdW": -5.45}, {"member": "SiH₃(NiPr₂) [(diisopropylamino)silane]", "r²SCAN+rVV10": -3.63, "rev-vdW-DF2": -3.14, "optB88-vdW": -3.09}, {"member": "Ta(NMe₂)₅ [pentakis(dimethylamido)tantalum]", "r²SCAN+rVV10": -1.33, "rev-vdW-DF2": -1.14, "optB88-vdW": -1.49}, {"member": "W(CO)₆ [hexacarbonyltungsten]", "r²SCAN+rVV10": -5.58, "rev-vdW-DF2": -4.99, "optB88-vdW": -4.77}, {"member": "WF₆ [tungsten hexafluoride]", "r²SCAN+rVV10": -2.96, "rev-vdW-DF2": -2.42, "optB88-vdW": -2.59}, {"member": "WOCl₄ [tetrachlorooxotungsten]", "r²SCAN+rVV10": -4.8, "rev-vdW-DF2": -4.17, "optB88-vdW": -4.18}, {"member": "Y(MeCp)₃ [tris(methylcyclopentadienyl)yttrium]", "r²SCAN+rVV10": -2.61, "rev-vdW-DF2": -2.22, "optB88-vdW": -2.29}, {"member": "Zr(NMe₂)₄ [tetrakis(dimethylamido)zirconium]", "r²SCAN+rVV10": -2.33, "rev-vdW-DF2": -1.8, "optB88-vdW": -1.88}, {"member": "ZrCl₄ [zirconium tetrachloride]", "r²SCAN+rVV10": -3.92, "rev-vdW-DF2": -3.55, "optB88-vdW": -3.62}, {"member": "ZrCp(NMe₂)₃ [(cyclopentadienyl)tris(dimethylamido)zirconium]", "r²SCAN+rVV10": -2.16, "rev-vdW-DF2": -1.78, "optB88-vdW": -1.79}]}, {"quantity": "the energy of the fastest reaction's top on the layer with one molecule missing, from the reactants, in eV", "methods_and_checks": ["Plane-wave PAW DFT on slabs in the DFT code. Learned potentials proposed the structures, r²SCAN+rVV10 converged them, and any other method is a single point on those. Energies have no zero-point terms. Each member has the fastest of its searched reactions, by transition-state theory at 250 °C and 10 Pa, so the sort can change along the series. A product can fall back until its by-product leaves, or until a further step uses it up, which is assumed to take a second. An H atom that splits off an arriving molecule on a metal is assumed not to return. The layer is one packing in a small periodic cell, on an ideal slab, and a missing molecule repeats in every cell. A real layer has a range of gaps, and boundaries and dirt, and can spread aside to make room. A co-reactant can also change it, as by hydrolysing a silane's remaining ligands. So these numbers don't say whether a real film grows. No barrier in a layer has been checked against a measurement. Forty cases on layers were searched again, from another seed and with twice the effort. In r²SCAN+rVV10, 76 bound states moved by 0.06 eV on average (5% of the binding), and three were lower by 0.2 to 0.9 eV. 126 reactions' tops moved by 0.15 eV (13% of their mean distance from the gas's level): 12 were lower by 0.2 to 1.3 eV, and 14 higher by 0.2 to 1.0. So the fastest rate at 250 °C moved over a hundredfold on 17 of 75 faces. Both searches share their potentials and their rules for sites, and can miss the same path. These are calculated steps on ideal slabs, and no forecast of whether or where a film grows, even where the methods agree. A rule that we built on such steps called 22 of 50 published cases of selective deposition rightly (44%), where always saying “no selectivity” gets 25."], "members": [{"member": "Al(iBu)₃ [triisobutylaluminium]", "note": "Al(iBu)₃ → Al(iBu)₂* + iBu*. Its top is a constrained structure, and no saddle.", "r²SCAN+rVV10": -2.03, "rev-vdW-DF2": -1.65, "optB88-vdW": -1.8}, {"member": "AlCl₃ [aluminium trichloride]", "note": "AlCl₃ → its products* (Al–Cl parted). It's taken to have no barrier, which DFT didn't test."}, {"member": "AlMe₂(OiPr) [isopropoxodimethylaluminium]", "note": "AlMe₂(OiPr) → AlC₄H₁₀O* + CH₃*. Its top is a constrained structure, and no saddle.", "r²SCAN+rVV10": -2.9, "rev-vdW-DF2": -2.45, "optB88-vdW": -2.48}, {"member": "Hf(NEtMe)₄ [tetrakis(ethylmethylamido)hafnium]", "note": "Hf(NEtMe)₄ → C₁₂H₃₁HfN₄* + H*, by C–H scission.", "r²SCAN+rVV10": -1.71, "rev-vdW-DF2": -1.21, "optB88-vdW": -1.36}, {"member": "Hf(NMe₂)₄ [tetrakis(dimethylamido)hafnium]", "note": "Hf(NMe₂)₄ → C₈H₂₃HfN₄* + H*, by C–H scission.", "r²SCAN+rVV10": -2.0, "rev-vdW-DF2": -1.47, "optB88-vdW": -1.52}, {"member": "Hf(NO₃)₄ [tetrakis(nitrato)hafnium]", "note": "Hf(NO₃)₄ → HfN₄O₁₂*, with its ring open, where the product has changes beyond this equation (1 O parted from the Hf and 4 more N–O bonds parted). It's taken to have no barrier, which DFT didn't test. Somewhere on its path other bonds changed too, or an inhibitor was pushed up."}, {"member": "Hf(OiPr)₄ [tetraisopropoxohafnium]", "note": "No further reaction was searched, since in the learned potential the precursor reacts freely with the face itself. The products of scission of its Hf–OiPr bond didn't keep their bonds as DFT relaxed them."}, {"member": "Hf(OtBu)₄ [tetrakis(tert-butoxo)hafnium]", "note": "Hf(OtBu)₄ → C₁₆H₃₅HfO₄* + H*, by C–H scission.", "r²SCAN+rVV10": -0.64, "rev-vdW-DF2": -0.41, "optB88-vdW": -0.82}, {"member": "HfCl₄ [hafnium tetrachloride]", "note": "HfCl₄ → HfCl₃* + Cl*.", "r²SCAN+rVV10": -3.39, "rev-vdW-DF2": -3.05, "optB88-vdW": -3.09}, {"member": "HfCp(NMe₂)₃ [(cyclopentadienyl)tris(dimethylamido)hafnium]", "note": "HfCp(NMe₂)₃ → C₁₁H₂₂HfN₃* + H*, by C–H scission.", "r²SCAN+rVV10": -1.45, "rev-vdW-DF2": -0.96, "optB88-vdW": -0.96}, {"member": "HfCp(OMe)₃ [(cyclopentadienyl)trimethoxohafnium]", "note": "HfCp(OMe)₃ → C₈H₁₃HfO₃* + H*, by C–H scission, where the product has changes beyond this equation (1 more C–H bond parted). Somewhere on its path other bonds changed too, or an inhibitor was pushed up.", "r²SCAN+rVV10": -2.46, "rev-vdW-DF2": -1.89, "optB88-vdW": -1.79}, {"member": "HfCpCl₃ [trichloro(cyclopentadienyl)hafnium]", "note": "HfCpCl₃ → Hf(C₅H₅)Cl₂* + Cl*. It's taken to have no barrier, which DFT didn't test."}, {"member": "HfCp₂Cl₂ [dichlorobis(cyclopentadienyl)hafnium]", "note": "HfCp₂Cl₂ → Hf(C₅H₅)₂Cl* + Cl*. It's taken to have no barrier, which DFT didn't test."}, {"member": "HfCp₂Me₂ [bis(cyclopentadienyl)dimethylhafnium]", "note": "HfCp₂Me₂ → Hf(C₅H₅)₂Me* + Me*. It's taken to have no barrier, which DFT didn't test."}, {"member": "HfI₄ [hafnium tetraiodide]", "note": "No further reaction was searched, since in the learned potential the precursor reacts freely with the face itself. The products of scission of its Hf–I bond didn't keep their bonds as DFT relaxed them."}, {"member": "LaCp₃ [tris(cyclopentadienyl)lanthanum]", "note": "LaCp₃ → C₁₅H₁₄La* + H*, by C–H scission, where the product has changes beyond this equation (1 C₅H₅ parted from the La).", "r²SCAN+rVV10": -2.14, "rev-vdW-DF2": -1.73, "optB88-vdW": -1.68}, {"member": "Mo(C₆H₆)₂ [bis(benzene)molybdenum]", "note": "Mo(C₆H₆)₂ → C₁₂H₁₁Mo* + H*, by C–H scission.", "r²SCAN+rVV10": -3.44, "rev-vdW-DF2": -2.92, "optB88-vdW": -2.66}, {"member": "Mo(MeCp)(CO)₂(NO) [dicarbonyl(methylcyclopentadienyl)(nitrosyl)molybdenum]", "note": "Mo(MeCp)(CO)₂(NO) → O* + C₈H₇MoNO₂*. It's taken to have no barrier, which DFT didn't test."}, {"member": "Mo(NMe₂)₄ [tetrakis(dimethylamido)molybdenum]", "note": "Mo(NMe₂)₄ → Mo(NMe₂)₃* + NMe₂*.", "r²SCAN+rVV10": -2.51, "rev-vdW-DF2": -1.95, "optB88-vdW": -1.96}, {"member": "Mo(NtBu)₂(NMe₂)₂ [bis(tert-butylimido)bis(dimethylamido)molybdenum]", "note": "Mo(NtBu)₂(NMe₂)₂ → Mo(NtBu)₂(NMe₂)* + NMe₂*. Somewhere on its path inhibitors have moved across the face, with no barrier calculated for that.", "r²SCAN+rVV10": -3.09, "rev-vdW-DF2": -2.46, "optB88-vdW": -2.72}, {"member": "Mo(PhEt)₂ [bis(ethylbenzene)molybdenum]", "note": "Mo(PhEt)₂ → C₁₆H₁₉Mo* + H*, by C–H scission.", "r²SCAN+rVV10": -2.38, "rev-vdW-DF2": -1.91, "optB88-vdW": -1.87}, {"member": "Mo(cht)(CO)₃ [tricarbonyl(cycloheptatriene)molybdenum]", "note": "Mo(cht)(CO)₃ → C₁₀H₇MoO₃* + H*, by C–H scission, where the product has changes beyond this equation (1 CO parted from the Mo). Somewhere on its path other bonds changed too, or an inhibitor was pushed up.", "r²SCAN+rVV10": -5.27, "rev-vdW-DF2": -4.53, "optB88-vdW": -4.21}, {"member": "MoCl₅ [molybdenum pentachloride]", "note": "No further reaction was searched, since in the learned potential the precursor reacts freely with the face itself. The products of scission of its Mo–Cl bond didn't keep their bonds as DFT relaxed them."}, {"member": "MoCp₂H₂ [bis(cyclopentadienyl)dihydridomolybdenum]", "note": "MoCp₂H₂ → MoH(C₅H₅)₂* + H*. Its top is a constrained structure, and no saddle.", "r²SCAN+rVV10": -4.16, "rev-vdW-DF2": -3.64, "optB88-vdW": -3.5}, {"member": "MoF₆ [molybdenum hexafluoride]", "note": "MoF₆ → its products* (Mo–F parted). It's taken to have no barrier, which DFT didn't test."}, {"member": "MoOCl₄ [tetrachlorooxomolybdenum]", "note": "MoOCl₄ → its products* (Mo–O parted). It's taken to have no barrier, which DFT didn't test."}, {"member": "MoOF₄ [tetrafluorooxomolybdenum]", "note": "MoOF₄ → its products* (Mo–F parted). It's taken to have no barrier, which DFT didn't test."}, {"member": "MoO₂(acac)₂ [bis(acetylacetonato)dioxomolybdenum]", "note": "MoO₂(acac)₂ → C₁₀H₁₃MoO₆* + H*, by C–H scission.", "r²SCAN+rVV10": -5.33, "rev-vdW-DF2": -4.31, "optB88-vdW": -4.39}, {"member": "MoO₂Br₂ [dibromodioxomolybdenum]", "note": "MoO₂Br₂ → its products* (Mo–Br parted). It's taken to have no barrier, which DFT didn't test."}, {"member": "Si(OH)(OtBu)₃ [tris(tert-butoxy)(hydroxy)silane]", "note": "Si(OH)(OtBu)₃ → Si(OtBu)₃* + OH*.", "r²SCAN+rVV10": -0.14, "rev-vdW-DF2": 0.21, "optB88-vdW": -0.04}, {"member": "SiH(NMe₂)₃ [tris(dimethylamino)silane]", "note": "SiH(NMe₂)₃ → Si(NMe₂)₃* + H*. Its top is a constrained structure, and no saddle.", "r²SCAN+rVV10": -2.74, "rev-vdW-DF2": -2.32, "optB88-vdW": -2.33}, {"member": "SiH₂(NEt₂)₂ [bis(diethylamino)silane]", "note": "SiH₂(NEt₂)₂ → SiH(NEt₂)₂* + H*.", "r²SCAN+rVV10": -3.63, "rev-vdW-DF2": -3.17, "optB88-vdW": -3.21}, {"member": "SiH₂I₂ [diiodosilane]", "note": "SiH₂I₂ → SiH₂I* + I*, where the product has changes beyond this equation (1 more I parted from the Si). It's taken to have no barrier, which DFT didn't test. Somewhere on its path other bonds changed too, or an inhibitor was pushed up."}, {"member": "SiH₃(NSi₂H₆) [trisilylamine]", "note": "SiH₃(NSi₂H₆) → its products* (Si–H parted). It's taken to have no barrier, which DFT didn't test."}, {"member": "SiH₃(NiPr₂) [(diisopropylamino)silane]", "note": "SiH₃(NiPr₂) → SiH₂(NiPr₂)* + H*.", "r²SCAN+rVV10": -3.6, "rev-vdW-DF2": -3.11, "optB88-vdW": -3.06}, {"member": "Ta(NMe₂)₅ [pentakis(dimethylamido)tantalum]", "note": "Ta(NMe₂)₅ → Ta(NMe₂)₄* + NMe₂*. Its top is a constrained structure, and no saddle. Its product has a TaC₈H₂₄N₄ with no bond to the face or the layer. Whether that would stay wasn't calculated.", "r²SCAN+rVV10": -0.37, "rev-vdW-DF2": -0.1, "optB88-vdW": -0.41}, {"member": "WOCl₄ [tetrachlorooxotungsten]", "note": "WOCl₄ → WOCl₃* + Cl*. It's taken to have no barrier, which DFT didn't test."}, {"member": "Y(MeCp)₃ [tris(methylcyclopentadienyl)yttrium]", "note": "Y(MeCp)₃ → C₁₈H₂₀Y* + H*, by C–H scission.", "r²SCAN+rVV10": -1.48, "rev-vdW-DF2": -1.11, "optB88-vdW": -1.12}, {"member": "Zr(NMe₂)₄ [tetrakis(dimethylamido)zirconium]", "note": "Zr(NMe₂)₄ → C₈H₂₃N₄Zr* + H*, by C–H scission. Somewhere on its path other bonds changed too, or an inhibitor was pushed up.", "r²SCAN+rVV10": -1.83, "rev-vdW-DF2": -1.31, "optB88-vdW": -1.29}, {"member": "ZrCl₄ [zirconium tetrachloride]", "note": "ZrCl₄ → ZrCl₃* + Cl*.", "r²SCAN+rVV10": -3.56, "rev-vdW-DF2": -3.2, "optB88-vdW": -3.25}, {"member": "ZrCp(NMe₂)₃ [(cyclopentadienyl)tris(dimethylamido)zirconium]", "note": "ZrCp(NMe₂)₃ → C₁₁H₂₂N₃Zr* + H*, by C–H scission.", "r²SCAN+rVV10": -1.86, "rev-vdW-DF2": -1.35, "optB88-vdW": -1.33}]}]}